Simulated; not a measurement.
{"formula": "V3Fe", "space_group": "P4/mmm", "property": "Bader charges", "method": {"name": "r²SCAN, with Bader's analysis of the density", "program": "our DFT code", "known_error": "In our tests on over 100 crystals, our DFT code's and VASP's mean charges of an element differed by 0.01 e in the median, and by about 0.3 e at most, in perchlorates, where our DFT code's match a calculation with all the electrons."}, "notes": ["Sites are numbered by element in the order of the structure's list, and are given only where an element's atoms differ by 0.05 e or more.", "A Bader charge is not an oxidation state: in a salt it's usually smaller, and in an alloy it also counts how the atoms share the space.", "Our own script averages the atoms' charges, and gives any maximum of the density on a bond between two like atoms of a non-metal or metalloid to those atoms.", "Electrons between the atoms, as in an electride, count as an atom's unless the density has a maximum there.", "The remaining notes are on the crystal's structure and ground state.", "r²SCAN can give a metal moments that are too large, or that the real one lacks, and can choose the wrong order."], "values": {"mean_charges_e": {"V": 0.3, "Fe": -0.91}, "charges_of_unlike_sites_e": {"V1": 0.11, "V2": 0.4}, "mean_basin_volumes_Å3": {"V": 12.0, "Fe": 14.8}}, "structure": {"cell": {"a": 2.941, "c": 5.892}, "sites": [["V", "1a", 0, 0, 0], ["V", "2h", 0.5, 0.5, 0.2543], ["Fe", "1b", 0, 0, 0.5]], "relaxed_in": "r²SCAN", "starting_structure": "a guess, made by putting other elements into another crystal's structure, and relaxing or resizing it with learned potentials"}, "ground_state": {"method": "r²SCAN", "program": "our DFT code", "energy_above_hull_meV_per_atom": 0, "magnetic_order": "ferrimagnetic"}, "run_times": {"this_property": ["Our DFT code, r²SCAN single point with Bader charges (4 atoms, 4,046 k-points, spin-polarised): 2.4 min on 4 vCPUs (Intel Xeon)."]}}